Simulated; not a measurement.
{"title": "Further dissociation, on bare Ru(0001): first AlMe₃ monomer dissociates at its bond to Me; then the fragment gives Me to the face; and in this step the fragment gives Me to the face", "sort": "further dissociation", "series": [{"series": "on several surfaces: first AlMe₃ monomer dissociates at its bond to Me; then the fragment gives Me to the face; and in this step the fragment gives Me to the face", "what_changes": "the surface", "here": "bare Ru(0001)"}, {"series": "on bare Ru(0001): AlMe₃ monomer loses one Me after another, the first as it arrives from the gas", "what_changes": "the number of ligands already lost", "here": 2}], "method": "The structures were to be converged with r²SCAN+rVV10 on a slab, in the DFT code, after any search for them with a learned potential.", "no_result": "No path was searched, since bare Ru(0001), carrying the product of AlMe₃ → AlMe₂* + Me*, and then of AlMe₂* → AlMe* + Me* had no such ligand or site within reach. On the prepared surface one Me had left the Al atom, which the equations don't show.", "run_times": ["search for the lowest product with the learned potential PET-MAD and D3(BJ), 2 runs (77 atoms): 326 to 404 s each on 16 vCPUs (AMD EPYC).", "first guesses at the step's saddles with the learned potential PET-MAD and D3(BJ), 2 runs (77 atoms): 397 to 455 s each on 16 vCPUs (AMD EPYC, Intel Xeon).", "relaxations with a learned potential, and not DFT, 2 runs (77 atoms): 34 to 44 s each on one shared H100.", "checks of the proposed structures with the learned potential PET-MAD and D3(BJ), 2 runs (77 atoms): 26 to 29 s each on 8 vCPUs (AMD EPYC, Intel Xeon).", "r²SCAN+rVV10 relaxation, with the learned potential PET-MAD choosing the steps, 10 runs (64 to 77 atoms): 63 to 604 s each on 16 vCPUs (AMD EPYC).", "r²SCAN+rVV10 single point, with a search for lower electronic states, 10 runs (64 to 77 atoms): 371 to 1,708 s each on 16 vCPUs (AMD EPYC, Intel Xeon).", "r²SCAN+rVV10 relaxation of a molecule in the DFT code, with the learned potential PET-MAD choosing the steps (13 atoms): 20 s on 8 vCPUs (AMD EPYC).", "r²SCAN+rVV10 single point of a molecule in the DFT code, with a search for lower electronic states (13 atoms): 33 s on 8 vCPUs (AMD EPYC)."]}